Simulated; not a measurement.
{"series": "Wet etching by water, helped by acetic acid, with 3 further water molecules: Si–OH, with OH or OSiH₃ on the centre", "what_changes": "the number of OSiH₃ groups on the centre", "about": "These values are gathered from the members' own records, and the series may have further members that aren't given here. A pair of members is compared in the methods that have both. The methods disagree on it if two put it in opposite orders, each by more than any stated margin, and it's otherwise too close to tell if one is within that margin. Signs are counted likewise. A percentage is null where the mean size is within the margin. Agreement between methods doesn't show that they're right.", "quantities": [{"quantity": "the free-energy barrier at 25 °C, in kJ/mol, as the largest rise from the separate reactants, their complex or an intermediate", "methods_and_checks": ["Each cluster is a free molecule, whose name gives the bond that breaks after a dash, or as atoms 1 and 2 of its SMILES, and one step's rate isn't a film's etch rate. The functionals' values are def2-TZVPD single points by PySCF 2.15.1, in SMD water unless another continuum is named, on B3LYP-D4's structures, which a learned potential proposed, and with B3LYP-D4's vibrations. Any CCSD(T) is Psi4 1.11's DLPNO, with MP2's correction to the basis limit and ωB97M-V's solvation. The separate reactants are the cluster alone, and the etchant with its waters, each at 1 mol/L but for water, which is pure. Every method's barrier is along the path whose top is the lowest found by ωB97M-V, though it may start from a minimum beside that path, and every method's highest free energy is on that same path, which needn't be the lowest by the other methods. These calculations missed their check against measurements. ωB97M-V's barriers are 13 kJ/mol (17%) off on average for molecules in water, and order 49 of 53 clearly different pairs rightly, but its differences are about as far off as the measured ones are large. Against films' etch rates it's 27 kJ/mol (30%) off for Si, Ge and their compounds, and 44 (54%) too low for metals' oxides. It orders only 24 of 35 clear pairs of films rightly, and wrongly makes nitride faster than silica in dilute HF, and Ge slower than Si in H₂O₂.", "Water's own path also runs in such a bath, so a barrier above water's doesn't mean that this etchant slows the step."], "members": [{"member": "Si(OH)₃–OH", "note": "Associative.", "ωB97M-V": 79.1, "PBE0-D3(BJ)": 69.9, "r²SCAN-D4": 62.6, "LC-ωPBE-D3(BJ)": 74.6, "ωB97M-V in C-PCM": 77.1}, {"member": "Si(OSiH₃)₃–OH", "note": "Associative.", "ωB97M-V": 79.2, "PBE0-D3(BJ)": 71.1, "r²SCAN-D4": 62.3, "LC-ωPBE-D3(BJ)": 74.9, "ωB97M-V in C-PCM": 76.0}], "agreement": {"margin": 4.0, "all methods": {"on_each_member's_sign": {"agree": 2, "disagree": 0}, "on_each_pair's_order": {"agree": 0, "disagree": 0, "too_close_to_tell": 1}}, "PBE0-D3(BJ) against ωB97M-V": {"on_each_member's_sign": {"agree": 2, "disagree": 0}, "on_each_pair's_order": {"agree": 0, "disagree": 0, "too_close_to_tell": 1}, "mean_difference": -8.65, "mean_absolute_difference_as_percent_of_the_mean_size": 10.9, "mean_absolute_difference_in_changes_between_members_as_percent_of_their_mean_size": null}, "r²SCAN-D4 against ωB97M-V": {"on_each_member's_sign": {"agree": 2, "disagree": 0}, "on_each_pair's_order": {"agree": 0, "disagree": 0, "too_close_to_tell": 1}, "mean_difference": -16.7, "mean_absolute_difference_as_percent_of_the_mean_size": 21.1, "mean_absolute_difference_in_changes_between_members_as_percent_of_their_mean_size": null}, "LC-ωPBE-D3(BJ) against ωB97M-V": {"on_each_member's_sign": {"agree": 2, "disagree": 0}, "on_each_pair's_order": {"agree": 0, "disagree": 0, "too_close_to_tell": 1}, "mean_difference": -4.4, "mean_absolute_difference_as_percent_of_the_mean_size": 5.6, "mean_absolute_difference_in_changes_between_members_as_percent_of_their_mean_size": null}, "ωB97M-V in C-PCM against ωB97M-V": {"on_each_member's_sign": {"agree": 2, "disagree": 0}, "on_each_pair's_order": {"agree": 0, "disagree": 0, "too_close_to_tell": 1}, "mean_difference": -2.6, "mean_absolute_difference_as_percent_of_the_mean_size": 3.3, "mean_absolute_difference_in_changes_between_members_as_percent_of_their_mean_size": null}}}, {"quantity": "the path's highest free energy above the separate reactants at 25 °C, in kJ/mol", "methods_and_checks": ["Each cluster is a free molecule, whose name gives the bond that breaks after a dash, or as atoms 1 and 2 of its SMILES, and one step's rate isn't a film's etch rate. The functionals' values are def2-TZVPD single points by PySCF 2.15.1, in SMD water unless another continuum is named, on B3LYP-D4's structures, which a learned potential proposed, and with B3LYP-D4's vibrations. Any CCSD(T) is Psi4 1.11's DLPNO, with MP2's correction to the basis limit and ωB97M-V's solvation. The separate reactants are the cluster alone, and the etchant with its waters, each at 1 mol/L but for water, which is pure. Every method's barrier is along the path whose top is the lowest found by ωB97M-V, though it may start from a minimum beside that path, and every method's highest free energy is on that same path, which needn't be the lowest by the other methods. These calculations missed their check against measurements. ωB97M-V's barriers are 13 kJ/mol (17%) off on average for molecules in water, and order 49 of 53 clearly different pairs rightly, but its differences are about as far off as the measured ones are large. Against films' etch rates it's 27 kJ/mol (30%) off for Si, Ge and their compounds, and 44 (54%) too low for metals' oxides. It orders only 24 of 35 clear pairs of films rightly, and wrongly makes nitride faster than silica in dilute HF, and Ge slower than Si in H₂O₂.", "Water's own path also runs in such a bath, so a barrier above water's doesn't mean that this etchant slows the step."], "members": [{"member": "Si(OH)₃–OH", "ωB97M-V": 79.1, "PBE0-D3(BJ)": 69.9, "r²SCAN-D4": 62.6, "LC-ωPBE-D3(BJ)": 74.6, "ωB97M-V in C-PCM": 77.1}, {"member": "Si(OSiH₃)₃–OH", "ωB97M-V": 79.2, "PBE0-D3(BJ)": 71.1, "r²SCAN-D4": 62.3, "LC-ωPBE-D3(BJ)": 74.9, "ωB97M-V in C-PCM": 76.0}], "agreement": {"margin": 4.0, "all methods": {"on_each_member's_sign": {"agree": 2, "disagree": 0}, "on_each_pair's_order": {"agree": 0, "disagree": 0, "too_close_to_tell": 1}}, "PBE0-D3(BJ) against ωB97M-V": {"on_each_member's_sign": {"agree": 2, "disagree": 0}, "on_each_pair's_order": {"agree": 0, "disagree": 0, "too_close_to_tell": 1}, "mean_difference": -8.65, "mean_absolute_difference_as_percent_of_the_mean_size": 10.9, "mean_absolute_difference_in_changes_between_members_as_percent_of_their_mean_size": null}, "r²SCAN-D4 against ωB97M-V": {"on_each_member's_sign": {"agree": 2, "disagree": 0}, "on_each_pair's_order": {"agree": 0, "disagree": 0, "too_close_to_tell": 1}, "mean_difference": -16.7, "mean_absolute_difference_as_percent_of_the_mean_size": 21.1, "mean_absolute_difference_in_changes_between_members_as_percent_of_their_mean_size": null}, "LC-ωPBE-D3(BJ) against ωB97M-V": {"on_each_member's_sign": {"agree": 2, "disagree": 0}, "on_each_pair's_order": {"agree": 0, "disagree": 0, "too_close_to_tell": 1}, "mean_difference": -4.4, "mean_absolute_difference_as_percent_of_the_mean_size": 5.6, "mean_absolute_difference_in_changes_between_members_as_percent_of_their_mean_size": null}, "ωB97M-V in C-PCM against ωB97M-V": {"on_each_member's_sign": {"agree": 2, "disagree": 0}, "on_each_pair's_order": {"agree": 0, "disagree": 0, "too_close_to_tell": 1}, "mean_difference": -2.6, "mean_absolute_difference_as_percent_of_the_mean_size": 3.3, "mean_absolute_difference_in_changes_between_members_as_percent_of_their_mean_size": null}}}]}